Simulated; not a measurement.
{"series": "Paramagnetic pairs with O on a site of N in cubic BN, at the charge -1", "what_changes": "its partner (a small v is a vacancy)", "about": "These values are gathered from the members' own records, and the series may have further members that aren't given here. A pair of members is compared in the methods that have both. The methods disagree on it if two put it in opposite orders, each by more than any stated margin, and it's otherwise too close to tell if one is within that margin. Signs are counted likewise. A percentage is null where the mean size is within the margin. Agreement between methods doesn't show that they're right.", "quantities": [{"quantity": "the principal hyperfine coupling of ¹¹B, for the shell and along the axis where it's largest in HSE06, in MHz", "methods_and_checks": ["These are calculated by DFT in VASP, in HSE06, a dielectric-dependent PBE0, r²SCAN and PBEsol, all at HSE06's static structure, with no spin–orbit coupling. Even in the hybrids, a small isotropic part can be off by tens of per cent or more for that reason, as each record's tests on radicals show. Each cell has one k-point. For the same spin density a coupling goes as 1/S. Against measured couplings, HSE06's median error in size was 7% for nuclei other than transition-metal guests' own, which passed our check, and 39% for those, which missed it: d³ and d⁵ ions were too small, and the d⁷ and d⁸ ions of Co, Ni and Cu too large."], "members": [{"member": "C_B, S = 1/2", "HSE06": 24.0, "DD-PBE0": 24.1, "r²SCAN": 26.8, "PBEsol": 23.5}, {"member": "v_B, S = 1/2", "HSE06": -21.7, "DD-PBE0": -21.0, "r²SCAN": -22.6, "PBEsol": -13.5}], "agreement": {"margin": 1.0, "all methods": {"on_each_member's_sign": {"agree": 2, "disagree": 0}, "on_each_pair's_order": {"agree": 1, "disagree": 0}}, "DD-PBE0 against HSE06": {"on_each_member's_sign": {"agree": 2, "disagree": 0}, "on_each_pair's_order": {"agree": 1, "disagree": 0}, "mean_difference": 0.4, "mean_absolute_difference_as_percent_of_the_mean_size": 1.8, "mean_absolute_difference_in_changes_between_members_as_percent_of_their_mean_size": 1.3}, "r²SCAN against HSE06": {"on_each_member's_sign": {"agree": 2, "disagree": 0}, "on_each_pair's_order": {"agree": 1, "disagree": 0}, "mean_difference": 0.95, "mean_absolute_difference_as_percent_of_the_mean_size": 8.1, "mean_absolute_difference_in_changes_between_members_as_percent_of_their_mean_size": 8.1}, "PBEsol against HSE06": {"on_each_member's_sign": {"agree": 2, "disagree": 0}, "on_each_pair's_order": {"agree": 1, "disagree": 0}, "mean_difference": 3.85, "mean_absolute_difference_as_percent_of_the_mean_size": 19.0, "mean_absolute_difference_in_changes_between_members_as_percent_of_their_mean_size": 19.0}}}, {"quantity": "the principal hyperfine coupling of ¹⁴N, for the shell and along the axis where it's largest in HSE06, in MHz", "methods_and_checks": ["These are calculated by DFT in VASP, in HSE06, a dielectric-dependent PBE0, r²SCAN and PBEsol, all at HSE06's static structure, with no spin–orbit coupling. Even in the hybrids, a small isotropic part can be off by tens of per cent or more for that reason, as each record's tests on radicals show. Each cell has one k-point. For the same spin density a coupling goes as 1/S. Against measured couplings, HSE06's median error in size was 7% for nuclei other than transition-metal guests' own, which passed our check, and 39% for those, which missed it: d³ and d⁵ ions were too small, and the d⁷ and d⁸ ions of Co, Ni and Cu too large."], "members": [{"member": "C_B, S = 1/2", "HSE06": 41.0, "DD-PBE0": 40.8, "r²SCAN": 41.7, "PBEsol": 40.0}, {"member": "v_B, S = 1/2", "HSE06": 122.0, "DD-PBE0": 119.0, "r²SCAN": 125.0, "PBEsol": 81.1}], "agreement": {"margin": 1.0, "all methods": {"on_each_member's_sign": {"agree": 2, "disagree": 0}, "on_each_pair's_order": {"agree": 1, "disagree": 0}}, "DD-PBE0 against HSE06": {"on_each_member's_sign": {"agree": 2, "disagree": 0}, "on_each_pair's_order": {"agree": 1, "disagree": 0}, "mean_difference": -1.6, "mean_absolute_difference_as_percent_of_the_mean_size": 2.0, "mean_absolute_difference_in_changes_between_members_as_percent_of_their_mean_size": 3.5}, "r²SCAN against HSE06": {"on_each_member's_sign": {"agree": 2, "disagree": 0}, "on_each_pair's_order": {"agree": 1, "disagree": 0}, "mean_difference": 1.85, "mean_absolute_difference_as_percent_of_the_mean_size": 2.3, "mean_absolute_difference_in_changes_between_members_as_percent_of_their_mean_size": 2.8}, "PBEsol against HSE06": {"on_each_member's_sign": {"agree": 2, "disagree": 0}, "on_each_pair's_order": {"agree": 1, "disagree": 0}, "mean_difference": -21.0, "mean_absolute_difference_as_percent_of_the_mean_size": 25.7, "mean_absolute_difference_in_changes_between_members_as_percent_of_their_mean_size": 49.3}}}]}